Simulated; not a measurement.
{"formula": "IrPSe", "space_group": "Pbca", "property": "elastic stiffness", "method": {"name": "r²SCAN, from the stresses under strains of about 1% with the atoms relaxed, at 0 K", "program": "dft", "known_error": "In our tests of r²SCAN on semiconductors and insulators without moments, the bulk modulus was typically 6% from the measured one (167 crystals), and the shear modulus 4%, mostly too high (57)."}, "notes": ["The constants are the independent ones, in Voigt's notation, with x along a and y in the plane of a and b.", "The first three moduli are a polycrystal's, as Hill's means of Reuss's and Voigt's bounds, and they give the sound speeds and the Debye temperature. The hydrostatic bulk modulus is a single crystal's, in the limit of zero pressure. The minimum conductivity is Cahill's estimate of what vibrations alone would carry in the same solid fully disordered, at high temperature, and isn't the crystal's.", "An elastically stable crystal can still have unstable vibrations.", "The values leave out spin–orbit coupling.", "The remaining notes are on the crystal's structure and ground state.", "The gap in r²SCAN is typically 20 to 30% too narrow, by our tests."], "caution": "The crystal's structure or ground state is in some doubt; see the notes after the results.", "structure": {"cell": {"a": 5.83, "b": 5.908, "c": 11.771}, "sites": [["Ir", "8c", 0.0167, 0.1843, 0.1187], ["P", "8c", 0.1208, 0.6808, 0.5666], ["Se", "8c", 0.115, 0.0829, 0.3244]], "relaxed_in": "r²SCAN", "starting_structure": "a guess, made by putting other elements into another crystal's structure, and relaxing or resizing it with learned potentials"}, "values": {"bulk_modulus_GPa": 172, "shear_modulus_GPa": 112, "young_modulus_GPa": 275, "poisson_ratio": 0.23, "elastically_stable": true, "elastic_constants_GPa": {"C11": 406, "C12": 76.3, "C13": 77.5, "C22": 348, "C23": 66.2, "C33": 355, "C44": 81.2, "C55": 98.7, "C66": 98.7}, "density_g_per_cm3": 9.9, "hydrostatic_bulk_modulus_GPa": 171, "bulk_modulus_bounds_GPa": [171, 172], "shear_modulus_bounds_GPa": [108, 115], "universal_anisotropy_index": 0.31, "bulk_over_shear_modulus": 1.54, "young_moduli_along_x_y_z_GPa": [378, 326, 333], "linear_compressibilities_along_x_y_z_per_TPa": [1.67, 2.11, 2.05], "longitudinal_sound_speed_km_per_s": 5.69, "transverse_sound_speed_km_per_s": 3.36, "mean_sound_speed_km_per_s": 3.72, "debye_temperature_K": 432, "minimum_lattice_thermal_conductivity_W_per_m_K": 1.0}, "measured": ["Measured on IrPSe (pyrite type, P213): density 10.3 g/cm³ (298 K, ordered, X-ray density).", "Measured on IrPSe (pyrite-type derivative): density 10.3 g/cm³ (298 K, ordered, X-ray density)."], "ground_state": {"method": "r²SCAN", "program": "dft", "energy_above_hull_meV_per_atom": 14, "magnetic_order": "none"}, "notes_on_the_results": {"notes": ["The remaining notes are on the crystal's structure and ground state.", "The crystal lies 14 meV per atom above another structure of this formula, one from our own calculations in space group Pca2_1."]}, "run_times": {"this_property": ["r²SCAN relaxation in a fixed cell for the elastic constants, 7 runs (24 atoms, 48 k-points): from 23 s (3 steps) to 87 s (5 steps) on 16 vCPUs (Intel Xeon), summing to 4.9 min."]}}